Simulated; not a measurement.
{"series": "Thermal ALD from Ni(iPr-dad)2 and SiHCl3 and then H2", "what_changes": "the film or its face", "about": "These values are gathered from the members' own records, and the series may have further members that aren't given here. A pair of members is compared in the methods that have both. The methods disagree on it if two put it in opposite orders, each by more than any stated margin, and it's otherwise too close to tell if one is within that margin. Signs are counted likewise. A percentage is null where the mean size is within the margin. Agreement between methods doesn't show that they're right.", "quantities": [{"quantity": "the lowest temperature at which the precursor by itself goes on depositing its metal, or a carbide, nitride, oxide or phosphide of it, in K", "methods_and_checks": ["Our own mean-field simulations of thermal ALD on one face of the film, every 25 °C from 50 to 650 °C, with rate constants from plane-wave DFT: rev-vdW-DF2's structures and vibrations, and each functional's single points. Doses are 10 Pa of the precursor for 2 s and 100 Pa of each co-reactant for 10 s. optB88-vdW is close kin to rev-vdW-DF2, and RPBE has no dispersion, which can give a molecule a false barrier to landing. The model has only the film's own surface and buries free carbon only where a quantity says so, so it can miss the decomposition that ends a real window. It assumes that by-products never return, so that an uphill cycle can run, that a dose of Si or B limits itself, and that just one layer of a compound film can react in a cycle, and mixes freely. It also assumes that H and a co-reactant's own species don't crowd the precursor's, though in DFT's layers they do. Many windows rest on that, so a note gives rev-vdW-DF2's value with shared crowding where it differs. Each cycle has its own list of steps, whose choice can change a carbon-bearing precursor's growth hundreds of times, and decide whether there is any. A full layer can jam, since a step's products need their whole size in it, which can give a false lack of growth. Growth can be very sensitive to those sizes: making one residue 7% smaller cut one cycle's a hundredfold, and giving fragments that differ only in H their own sizes, in place of one, moved some onsets by over 200 K, in several functionals alike. Growth counts as the film's where it's near its composition, the precursor doesn't go on depositing with its residues, and no one foreign solid stays favoured, with over one atom a nm² of its foreign elements on the face, through all the doses (in unlimited growth, the precursor's) of the last cycle, or of most of the last ones where they swing. One usually is after some dose, so a real film may be impure. Growth doesn't count as self-limited where a longer dose of the precursor, or of a co-reactant with Al or Zn, was found to raise the deposit steeply, to several layers. All four functionals put every checked deposition from a halide, a carbonyl or RuO4 too far uphill, by about half of its enthalpy's mean size, so a lack of growth, or etching, may be false even where they agree. This model missed our pass mark against published processes (70% of each outcome right, and temperatures within 50 K, better than guessing their median and 75% in order). So did an earlier version, whose cases guided its changes. It ran at its own doses, on flat faces, and is fitted to no case, but wasn't built blind to any. Growth counted, self-limited or not, at any temperature that the paper tried, unless one foreign solid stayed favoured. The figures are rev-vdW-DF2's. Its new cases are too few for a pass. Of 6 processes that grew the metal, it grew it in 3, but all of those are just old cases with one more dose. In 6 that grew an oxide or a nitride, it grew no metal, but nothing else either. For 7 precursors, its temperatures of decomposition were a mean 219 K from the published ones (42% of the absolute temperature; +162 K with its sign), or 120 K (23%; +40 K) if their carbon can become graphite, against 85 K for guessing their median. Many of the published ones are only upper bounds, and one is disputed. On the old cases, which are no test of the changes, it grew the metal in 19 of the 24 that did (RPBE in 4, and rev-vdW-DF2 in 2 if every adsorbate crowds every other), and wrongly in 3 of the 11 that didn't. It was off by 78 K (16%; +58 K) in 18 lowest reported temperatures of growth, against 47 K for guessing, and by 267 K (50%; +255 K) in 8 of decomposition, or 126 K (24%; +37 K) with graphite, against 86 K. Temperatures outside 50 to 650 °C count as those ends, and without graphite 9 of the 15 precursors didn't decompose below 650 °C. Most of the processes that grew the metal burn the ligands of Ru, Rh or Ir, and none confirms the model's growth from a chloride, or of a silicide or an aluminide. The model also missed our pass mark on published processes for Co, Cu, Ni, Pt, W and four nitrides, with no silicide or aluminide among them. They were listed beforehand, but the model was then changed after runs on closely related cycles, and a few weren't calculated. In rev-vdW-DF2 it grew the metal in 13 of 15 that did (7 if every adsorbate crowds every other, and 4 in RPBE), though two of those were only a Cu precursor's own decomposition. The count stayed at 13 until more of nitrogen's steps were added, which made it 14, but that came after these results had been seen, so the gain is no test. It grew the metal in just 2 of 12 more that had been set aside as poorer tests. It grew a conducting nitride in 2 of 10 that did, and only from 450 °C. Of 28 that gave an oxide, another nitride or nothing, it wrongly grew the conductor in 11 (4 with that crowding), and nothing in 14. With O₂ or O₃ as the only co-reactant, all 12 processes of Co, Cu, Ni and W really gave oxides, but it gave the metal in 7. It was off by a mean 122 K (23% of the absolute temperature; +89 K with its sign) in 11 lowest reported temperatures of growth, most of all on the nitrides, against 79 K for guessing their median. In 11 temperatures of decomposition, many only bounds and none on Cu or Ni, it was off by 264 K (51%; +264 K), or 135 K (26%; +84 K) with graphite, against 66 K. Those figures count as 650 °C the 2 that didn't grow below that, and the 7 that didn't decompose (1 with graphite)."], "members": [{"member": "NiSi(010)", "note": "With shared crowding, none. Any metal from the precursor by itself grows at this compound face's rates, though it would soon cover the face, so such growth may be false. The precursor's carbon has no sink in the model's main runs, so any that stays shuts the face, and limits the growth by assumption. A lack of deposition by the precursor alone, or a window's upper end, is therefore no sign that it's stable. In the other limit, if its carbon can also become graphite with no barrier, which may be too easy, the precursor alone first goes on depositing at 625 °C in rev-vdW-DF2. Only bare C atoms and chains become graphite, so any other fragments can jam the face, and delay that by over 100 K. Near or below the simulated amounts of Ni*, DFT's layers rebuild the face or react, so their saturation is unsure, and a real face may go on reacting.", "rev-vdW-DF2": 748.0, "r²SCAN+rVV10": 823.0, "optB88-vdW": 873.0}, {"member": "NiSi(111)", "note": "No temperature can be given in r²SCAN+rVV10 and RPBE. With shared crowding, 673 K. Any metal from the precursor by itself grows at this compound face's rates, though it would soon cover the face, so such growth may be false. The precursor's carbon has no sink in the model's main runs, so any that stays shuts the face, and limits the growth by assumption. A lack of deposition by the precursor alone, or a window's upper end, is therefore no sign that it's stable. In the other limit, if its carbon can also become graphite with no barrier, which may be too easy, the precursor alone first goes on depositing at 375 °C in rev-vdW-DF2. Only bare C atoms and chains become graphite, so any other fragments can jam the face, and delay that by over 100 K.", "rev-vdW-DF2": 873.0, "optB88-vdW": 873.0}, {"member": "NiSi₂(111)", "note": "No temperature can be given in RPBE. With shared crowding, 723 K. Any metal from the precursor by itself grows at this compound face's rates, though it would soon cover the face, so such growth may be false. The precursor's carbon has no sink in the model's main runs, so any that stays shuts the face, and limits the growth by assumption. A lack of deposition by the precursor alone, or a window's upper end, is therefore no sign that it's stable. In the other limit, if its carbon can also become graphite with no barrier, which may be too easy, the precursor alone first goes on depositing at 400 °C in rev-vdW-DF2. Only bare C atoms and chains become graphite, so any other fragments can jam the face, and delay that by over 100 K.", "rev-vdW-DF2": 673.0, "r²SCAN+rVV10": 698.0, "optB88-vdW": 673.0}, {"member": "δ-Ni₂Si(100)", "note": "No temperature can be given in RPBE. With shared crowding, 523 K. Any metal from the precursor by itself grows at this compound face's rates, though it would soon cover the face, so such growth may be false. At 250 to 275 °C in optB88-vdW the deposit rises in step with the precursor's dose, though the precursor alone deposits almost nothing. That run has only the shared steps, and may crowd the precursor's own O, N or Si differently, so either result may be false. The precursor's carbon has no sink in the model's main runs, so any that stays shuts the face, and limits the growth by assumption. A lack of deposition by the precursor alone, or a window's upper end, is therefore no sign that it's stable. In the other limit, if its carbon can also become graphite with no barrier, which may be too easy, the precursor alone first goes on depositing at 225 °C in rev-vdW-DF2. Only bare C atoms and chains become graphite, so any other fragments can jam the face, and delay that by over 100 K.", "rev-vdW-DF2": 498.0, "r²SCAN+rVV10": 548.0}]}, {"quantity": "the lowest temperature at which one dose of the precursor by itself leaves a C atom a nm² in broken ligands, in K", "methods_and_checks": ["Our own mean-field simulations of thermal ALD on one face of the film, every 25 °C from 50 to 650 °C, with rate constants from plane-wave DFT: rev-vdW-DF2's structures and vibrations, and each functional's single points. Doses are 10 Pa of the precursor for 2 s and 100 Pa of each co-reactant for 10 s. optB88-vdW is close kin to rev-vdW-DF2, and RPBE has no dispersion, which can give a molecule a false barrier to landing. The model has only the film's own surface and buries free carbon only where a quantity says so, so it can miss the decomposition that ends a real window. It assumes that by-products never return, so that an uphill cycle can run, that a dose of Si or B limits itself, and that just one layer of a compound film can react in a cycle, and mixes freely. It also assumes that H and a co-reactant's own species don't crowd the precursor's, though in DFT's layers they do. Many windows rest on that, so a note gives rev-vdW-DF2's value with shared crowding where it differs. Each cycle has its own list of steps, whose choice can change a carbon-bearing precursor's growth hundreds of times, and decide whether there is any. A full layer can jam, since a step's products need their whole size in it, which can give a false lack of growth. Growth can be very sensitive to those sizes: making one residue 7% smaller cut one cycle's a hundredfold, and giving fragments that differ only in H their own sizes, in place of one, moved some onsets by over 200 K, in several functionals alike. Growth counts as the film's where it's near its composition, the precursor doesn't go on depositing with its residues, and no one foreign solid stays favoured, with over one atom a nm² of its foreign elements on the face, through all the doses (in unlimited growth, the precursor's) of the last cycle, or of most of the last ones where they swing. One usually is after some dose, so a real film may be impure. Growth doesn't count as self-limited where a longer dose of the precursor, or of a co-reactant with Al or Zn, was found to raise the deposit steeply, to several layers. All four functionals put every checked deposition from a halide, a carbonyl or RuO4 too far uphill, by about half of its enthalpy's mean size, so a lack of growth, or etching, may be false even where they agree. This model missed our pass mark against published processes (70% of each outcome right, and temperatures within 50 K, better than guessing their median and 75% in order). So did an earlier version, whose cases guided its changes. It ran at its own doses, on flat faces, and is fitted to no case, but wasn't built blind to any. Growth counted, self-limited or not, at any temperature that the paper tried, unless one foreign solid stayed favoured. The figures are rev-vdW-DF2's. Its new cases are too few for a pass. Of 6 processes that grew the metal, it grew it in 3, but all of those are just old cases with one more dose. In 6 that grew an oxide or a nitride, it grew no metal, but nothing else either. For 7 precursors, its temperatures of decomposition were a mean 219 K from the published ones (42% of the absolute temperature; +162 K with its sign), or 120 K (23%; +40 K) if their carbon can become graphite, against 85 K for guessing their median. Many of the published ones are only upper bounds, and one is disputed. On the old cases, which are no test of the changes, it grew the metal in 19 of the 24 that did (RPBE in 4, and rev-vdW-DF2 in 2 if every adsorbate crowds every other), and wrongly in 3 of the 11 that didn't. It was off by 78 K (16%; +58 K) in 18 lowest reported temperatures of growth, against 47 K for guessing, and by 267 K (50%; +255 K) in 8 of decomposition, or 126 K (24%; +37 K) with graphite, against 86 K. Temperatures outside 50 to 650 °C count as those ends, and without graphite 9 of the 15 precursors didn't decompose below 650 °C. Most of the processes that grew the metal burn the ligands of Ru, Rh or Ir, and none confirms the model's growth from a chloride, or of a silicide or an aluminide. The model also missed our pass mark on published processes for Co, Cu, Ni, Pt, W and four nitrides, with no silicide or aluminide among them. They were listed beforehand, but the model was then changed after runs on closely related cycles, and a few weren't calculated. In rev-vdW-DF2 it grew the metal in 13 of 15 that did (7 if every adsorbate crowds every other, and 4 in RPBE), though two of those were only a Cu precursor's own decomposition. The count stayed at 13 until more of nitrogen's steps were added, which made it 14, but that came after these results had been seen, so the gain is no test. It grew the metal in just 2 of 12 more that had been set aside as poorer tests. It grew a conducting nitride in 2 of 10 that did, and only from 450 °C. Of 28 that gave an oxide, another nitride or nothing, it wrongly grew the conductor in 11 (4 with that crowding), and nothing in 14. With O₂ or O₃ as the only co-reactant, all 12 processes of Co, Cu, Ni and W really gave oxides, but it gave the metal in 7. It was off by a mean 122 K (23% of the absolute temperature; +89 K with its sign) in 11 lowest reported temperatures of growth, most of all on the nitrides, against 79 K for guessing their median. In 11 temperatures of decomposition, many only bounds and none on Cu or Ni, it was off by 264 K (51%; +264 K), or 135 K (26%; +84 K) with graphite, against 66 K. Those figures count as 650 °C the 2 that didn't grow below that, and the 7 that didn't decompose (1 with graphite)."], "members": [{"member": "NiSi(010)", "note": "Perhaps lower in rev-vdW-DF2, r²SCAN+rVV10, optB88-vdW and RPBE. Any metal from the precursor by itself grows at this compound face's rates, though it would soon cover the face, so such growth may be false. The precursor's carbon has no sink in the model's main runs, so any that stays shuts the face, and limits the growth by assumption. A lack of deposition by the precursor alone, or a window's upper end, is therefore no sign that it's stable. In the other limit, if its carbon can also become graphite with no barrier, which may be too easy, the precursor alone first goes on depositing at 625 °C in rev-vdW-DF2. Only bare C atoms and chains become graphite, so any other fragments can jam the face, and delay that by over 100 K. Near or below the simulated amounts of Ni*, DFT's layers rebuild the face or react, so their saturation is unsure, and a real face may go on reacting."}, {"member": "NiSi(111)", "note": "None up to 923 K in RPBE. Perhaps lower in rev-vdW-DF2, r²SCAN+rVV10 and optB88-vdW. Any metal from the precursor by itself grows at this compound face's rates, though it would soon cover the face, so such growth may be false. The precursor's carbon has no sink in the model's main runs, so any that stays shuts the face, and limits the growth by assumption. A lack of deposition by the precursor alone, or a window's upper end, is therefore no sign that it's stable. In the other limit, if its carbon can also become graphite with no barrier, which may be too easy, the precursor alone first goes on depositing at 375 °C in rev-vdW-DF2. Only bare C atoms and chains become graphite, so any other fragments can jam the face, and delay that by over 100 K."}, {"member": "NiSi₂(111)", "note": "None up to 923 K in RPBE. With shared crowding, 448 K. Any metal from the precursor by itself grows at this compound face's rates, though it would soon cover the face, so such growth may be false. The precursor's carbon has no sink in the model's main runs, so any that stays shuts the face, and limits the growth by assumption. A lack of deposition by the precursor alone, or a window's upper end, is therefore no sign that it's stable. In the other limit, if its carbon can also become graphite with no barrier, which may be too easy, the precursor alone first goes on depositing at 400 °C in rev-vdW-DF2. Only bare C atoms and chains become graphite, so any other fragments can jam the face, and delay that by over 100 K.", "rev-vdW-DF2": 373.0, "r²SCAN+rVV10": 373.0, "optB88-vdW": 398.0}, {"member": "δ-Ni₂Si(100)", "note": "None up to 923 K in RPBE. Perhaps lower in rev-vdW-DF2. Any metal from the precursor by itself grows at this compound face's rates, though it would soon cover the face, so such growth may be false. At 250 to 275 °C in optB88-vdW the deposit rises in step with the precursor's dose, though the precursor alone deposits almost nothing. That run has only the shared steps, and may crowd the precursor's own O, N or Si differently, so either result may be false. The precursor's carbon has no sink in the model's main runs, so any that stays shuts the face, and limits the growth by assumption. A lack of deposition by the precursor alone, or a window's upper end, is therefore no sign that it's stable. In the other limit, if its carbon can also become graphite with no barrier, which may be too easy, the precursor alone first goes on depositing at 225 °C in rev-vdW-DF2. Only bare C atoms and chains become graphite, so any other fragments can jam the face, and delay that by over 100 K.", "r²SCAN+rVV10": 348.0, "optB88-vdW": 348.0}]}, {"quantity": "the lowest temperature at which the precursor by itself goes on depositing if its carbon can also become graphite with no barrier, in K", "methods_and_checks": ["Our own mean-field simulations of thermal ALD on one face of the film, every 25 °C from 50 to 650 °C, with rate constants from plane-wave DFT: rev-vdW-DF2's structures and vibrations, and each functional's single points. Doses are 10 Pa of the precursor for 2 s and 100 Pa of each co-reactant for 10 s. optB88-vdW is close kin to rev-vdW-DF2, and RPBE has no dispersion, which can give a molecule a false barrier to landing. The model has only the film's own surface and buries free carbon only where a quantity says so, so it can miss the decomposition that ends a real window. It assumes that by-products never return, so that an uphill cycle can run, that a dose of Si or B limits itself, and that just one layer of a compound film can react in a cycle, and mixes freely. It also assumes that H and a co-reactant's own species don't crowd the precursor's, though in DFT's layers they do. Many windows rest on that, so a note gives rev-vdW-DF2's value with shared crowding where it differs. Each cycle has its own list of steps, whose choice can change a carbon-bearing precursor's growth hundreds of times, and decide whether there is any. A full layer can jam, since a step's products need their whole size in it, which can give a false lack of growth. Growth can be very sensitive to those sizes: making one residue 7% smaller cut one cycle's a hundredfold, and giving fragments that differ only in H their own sizes, in place of one, moved some onsets by over 200 K, in several functionals alike. Growth counts as the film's where it's near its composition, the precursor doesn't go on depositing with its residues, and no one foreign solid stays favoured, with over one atom a nm² of its foreign elements on the face, through all the doses (in unlimited growth, the precursor's) of the last cycle, or of most of the last ones where they swing. One usually is after some dose, so a real film may be impure. Growth doesn't count as self-limited where a longer dose of the precursor, or of a co-reactant with Al or Zn, was found to raise the deposit steeply, to several layers. All four functionals put every checked deposition from a halide, a carbonyl or RuO4 too far uphill, by about half of its enthalpy's mean size, so a lack of growth, or etching, may be false even where they agree. This model missed our pass mark against published processes (70% of each outcome right, and temperatures within 50 K, better than guessing their median and 75% in order). So did an earlier version, whose cases guided its changes. It ran at its own doses, on flat faces, and is fitted to no case, but wasn't built blind to any. Growth counted, self-limited or not, at any temperature that the paper tried, unless one foreign solid stayed favoured. The figures are rev-vdW-DF2's. Its new cases are too few for a pass. Of 6 processes that grew the metal, it grew it in 3, but all of those are just old cases with one more dose. In 6 that grew an oxide or a nitride, it grew no metal, but nothing else either. For 7 precursors, its temperatures of decomposition were a mean 219 K from the published ones (42% of the absolute temperature; +162 K with its sign), or 120 K (23%; +40 K) if their carbon can become graphite, against 85 K for guessing their median. Many of the published ones are only upper bounds, and one is disputed. On the old cases, which are no test of the changes, it grew the metal in 19 of the 24 that did (RPBE in 4, and rev-vdW-DF2 in 2 if every adsorbate crowds every other), and wrongly in 3 of the 11 that didn't. It was off by 78 K (16%; +58 K) in 18 lowest reported temperatures of growth, against 47 K for guessing, and by 267 K (50%; +255 K) in 8 of decomposition, or 126 K (24%; +37 K) with graphite, against 86 K. Temperatures outside 50 to 650 °C count as those ends, and without graphite 9 of the 15 precursors didn't decompose below 650 °C. Most of the processes that grew the metal burn the ligands of Ru, Rh or Ir, and none confirms the model's growth from a chloride, or of a silicide or an aluminide. The model also missed our pass mark on published processes for Co, Cu, Ni, Pt, W and four nitrides, with no silicide or aluminide among them. They were listed beforehand, but the model was then changed after runs on closely related cycles, and a few weren't calculated. In rev-vdW-DF2 it grew the metal in 13 of 15 that did (7 if every adsorbate crowds every other, and 4 in RPBE), though two of those were only a Cu precursor's own decomposition. The count stayed at 13 until more of nitrogen's steps were added, which made it 14, but that came after these results had been seen, so the gain is no test. It grew the metal in just 2 of 12 more that had been set aside as poorer tests. It grew a conducting nitride in 2 of 10 that did, and only from 450 °C. Of 28 that gave an oxide, another nitride or nothing, it wrongly grew the conductor in 11 (4 with that crowding), and nothing in 14. With O₂ or O₃ as the only co-reactant, all 12 processes of Co, Cu, Ni and W really gave oxides, but it gave the metal in 7. It was off by a mean 122 K (23% of the absolute temperature; +89 K with its sign) in 11 lowest reported temperatures of growth, most of all on the nitrides, against 79 K for guessing their median. In 11 temperatures of decomposition, many only bounds and none on Cu or Ni, it was off by 264 K (51%; +264 K), or 135 K (26%; +84 K) with graphite, against 66 K. Those figures count as 650 °C the 2 that didn't grow below that, and the 7 that didn't decompose (1 with graphite)."], "members": [{"member": "NiSi(010)", "note": "No temperature can be given in r²SCAN+rVV10 and optB88-vdW. With shared crowding, none. Any metal from the precursor by itself grows at this compound face's rates, though it would soon cover the face, so such growth may be false. The precursor's carbon has no sink in the model's main runs, so any that stays shuts the face, and limits the growth by assumption. A lack of deposition by the precursor alone, or a window's upper end, is therefore no sign that it's stable. In the other limit, if its carbon can also become graphite with no barrier, which may be too easy, the precursor alone first goes on depositing at 625 °C in rev-vdW-DF2. Only bare C atoms and chains become graphite, so any other fragments can jam the face, and delay that by over 100 K. Near or below the simulated amounts of Ni*, DFT's layers rebuild the face or react, so their saturation is unsure, and a real face may go on reacting.", "rev-vdW-DF2": 898.0}, {"member": "NiSi(111)", "note": "No temperature can be given in RPBE. With shared crowding, none. Any metal from the precursor by itself grows at this compound face's rates, though it would soon cover the face, so such growth may be false. The precursor's carbon has no sink in the model's main runs, so any that stays shuts the face, and limits the growth by assumption. A lack of deposition by the precursor alone, or a window's upper end, is therefore no sign that it's stable. In the other limit, if its carbon can also become graphite with no barrier, which may be too easy, the precursor alone first goes on depositing at 375 °C in rev-vdW-DF2. Only bare C atoms and chains become graphite, so any other fragments can jam the face, and delay that by over 100 K.", "rev-vdW-DF2": 648.0, "r²SCAN+rVV10": 698.0, "optB88-vdW": 673.0}, {"member": "NiSi₂(111)", "note": "No temperature can be given in RPBE. With shared crowding, none. Any metal from the precursor by itself grows at this compound face's rates, though it would soon cover the face, so such growth may be false. The precursor's carbon has no sink in the model's main runs, so any that stays shuts the face, and limits the growth by assumption. A lack of deposition by the precursor alone, or a window's upper end, is therefore no sign that it's stable. In the other limit, if its carbon can also become graphite with no barrier, which may be too easy, the precursor alone first goes on depositing at 400 °C in rev-vdW-DF2. Only bare C atoms and chains become graphite, so any other fragments can jam the face, and delay that by over 100 K.", "rev-vdW-DF2": 673.0, "r²SCAN+rVV10": 698.0, "optB88-vdW": 648.0}, {"member": "δ-Ni₂Si(100)", "note": "No temperature can be given in RPBE. Any metal from the precursor by itself grows at this compound face's rates, though it would soon cover the face, so such growth may be false. At 250 to 275 °C in optB88-vdW the deposit rises in step with the precursor's dose, though the precursor alone deposits almost nothing. That run has only the shared steps, and may crowd the precursor's own O, N or Si differently, so either result may be false. The precursor's carbon has no sink in the model's main runs, so any that stays shuts the face, and limits the growth by assumption. A lack of deposition by the precursor alone, or a window's upper end, is therefore no sign that it's stable. In the other limit, if its carbon can also become graphite with no barrier, which may be too easy, the precursor alone first goes on depositing at 225 °C in rev-vdW-DF2. Only bare C atoms and chains become graphite, so any other fragments can jam the face, and delay that by over 100 K.", "rev-vdW-DF2": 498.0, "r²SCAN+rVV10": 523.0}]}, {"quantity": "the width of the film's window of self-limited growth up to 400 °C, in K (25 for each temperature in it)", "methods_and_checks": ["Our own mean-field simulations of thermal ALD on one face of the film, every 25 °C from 50 to 650 °C, with rate constants from plane-wave DFT: rev-vdW-DF2's structures and vibrations, and each functional's single points. Doses are 10 Pa of the precursor for 2 s and 100 Pa of each co-reactant for 10 s. optB88-vdW is close kin to rev-vdW-DF2, and RPBE has no dispersion, which can give a molecule a false barrier to landing. The model has only the film's own surface and buries free carbon only where a quantity says so, so it can miss the decomposition that ends a real window. It assumes that by-products never return, so that an uphill cycle can run, that a dose of Si or B limits itself, and that just one layer of a compound film can react in a cycle, and mixes freely. It also assumes that H and a co-reactant's own species don't crowd the precursor's, though in DFT's layers they do. Many windows rest on that, so a note gives rev-vdW-DF2's value with shared crowding where it differs. Each cycle has its own list of steps, whose choice can change a carbon-bearing precursor's growth hundreds of times, and decide whether there is any. A full layer can jam, since a step's products need their whole size in it, which can give a false lack of growth. Growth can be very sensitive to those sizes: making one residue 7% smaller cut one cycle's a hundredfold, and giving fragments that differ only in H their own sizes, in place of one, moved some onsets by over 200 K, in several functionals alike. Growth counts as the film's where it's near its composition, the precursor doesn't go on depositing with its residues, and no one foreign solid stays favoured, with over one atom a nm² of its foreign elements on the face, through all the doses (in unlimited growth, the precursor's) of the last cycle, or of most of the last ones where they swing. One usually is after some dose, so a real film may be impure. Growth doesn't count as self-limited where a longer dose of the precursor, or of a co-reactant with Al or Zn, was found to raise the deposit steeply, to several layers. All four functionals put every checked deposition from a halide, a carbonyl or RuO4 too far uphill, by about half of its enthalpy's mean size, so a lack of growth, or etching, may be false even where they agree. This model missed our pass mark against published processes (70% of each outcome right, and temperatures within 50 K, better than guessing their median and 75% in order). So did an earlier version, whose cases guided its changes. It ran at its own doses, on flat faces, and is fitted to no case, but wasn't built blind to any. Growth counted, self-limited or not, at any temperature that the paper tried, unless one foreign solid stayed favoured. The figures are rev-vdW-DF2's. Its new cases are too few for a pass. Of 6 processes that grew the metal, it grew it in 3, but all of those are just old cases with one more dose. In 6 that grew an oxide or a nitride, it grew no metal, but nothing else either. For 7 precursors, its temperatures of decomposition were a mean 219 K from the published ones (42% of the absolute temperature; +162 K with its sign), or 120 K (23%; +40 K) if their carbon can become graphite, against 85 K for guessing their median. Many of the published ones are only upper bounds, and one is disputed. On the old cases, which are no test of the changes, it grew the metal in 19 of the 24 that did (RPBE in 4, and rev-vdW-DF2 in 2 if every adsorbate crowds every other), and wrongly in 3 of the 11 that didn't. It was off by 78 K (16%; +58 K) in 18 lowest reported temperatures of growth, against 47 K for guessing, and by 267 K (50%; +255 K) in 8 of decomposition, or 126 K (24%; +37 K) with graphite, against 86 K. Temperatures outside 50 to 650 °C count as those ends, and without graphite 9 of the 15 precursors didn't decompose below 650 °C. Most of the processes that grew the metal burn the ligands of Ru, Rh or Ir, and none confirms the model's growth from a chloride, or of a silicide or an aluminide. The model also missed our pass mark on published processes for Co, Cu, Ni, Pt, W and four nitrides, with no silicide or aluminide among them. They were listed beforehand, but the model was then changed after runs on closely related cycles, and a few weren't calculated. In rev-vdW-DF2 it grew the metal in 13 of 15 that did (7 if every adsorbate crowds every other, and 4 in RPBE), though two of those were only a Cu precursor's own decomposition. The count stayed at 13 until more of nitrogen's steps were added, which made it 14, but that came after these results had been seen, so the gain is no test. It grew the metal in just 2 of 12 more that had been set aside as poorer tests. It grew a conducting nitride in 2 of 10 that did, and only from 450 °C. Of 28 that gave an oxide, another nitride or nothing, it wrongly grew the conductor in 11 (4 with that crowding), and nothing in 14. With O₂ or O₃ as the only co-reactant, all 12 processes of Co, Cu, Ni and W really gave oxides, but it gave the metal in 7. It was off by a mean 122 K (23% of the absolute temperature; +89 K with its sign) in 11 lowest reported temperatures of growth, most of all on the nitrides, against 79 K for guessing their median. In 11 temperatures of decomposition, many only bounds and none on Cu or Ni, it was off by 264 K (51%; +264 K), or 135 K (26%; +84 K) with graphite, against 66 K. Those figures count as 650 °C the 2 that didn't grow below that, and the 7 that didn't decompose (1 with graphite)."], "members": [{"member": "NiSi(010)", "note": "Any metal from the precursor by itself grows at this compound face's rates, though it would soon cover the face, so such growth may be false. The precursor's carbon has no sink in the model's main runs, so any that stays shuts the face, and limits the growth by assumption. A lack of deposition by the precursor alone, or a window's upper end, is therefore no sign that it's stable. In the other limit, if its carbon can also become graphite with no barrier, which may be too easy, the precursor alone first goes on depositing at 625 °C in rev-vdW-DF2. Only bare C atoms and chains become graphite, so any other fragments can jam the face, and delay that by over 100 K. Growth counts as self-limited at 225 to 425 °C in RPBE, though it's unlimited at a lower temperature. Only thresholds tell the two apart, so it may still rise in step with the dose. Near or below the simulated amounts of Ni*, DFT's layers rebuild the face or react, so their saturation is unsure, and a real face may go on reacting.", "rev-vdW-DF2": 0.0, "r²SCAN+rVV10": 0.0, "optB88-vdW": 0.0, "RPBE": 0.0}, {"member": "NiSi(111)", "note": "Any metal from the precursor by itself grows at this compound face's rates, though it would soon cover the face, so such growth may be false. The precursor's carbon has no sink in the model's main runs, so any that stays shuts the face, and limits the growth by assumption. A lack of deposition by the precursor alone, or a window's upper end, is therefore no sign that it's stable. In the other limit, if its carbon can also become graphite with no barrier, which may be too easy, the precursor alone first goes on depositing at 375 °C in rev-vdW-DF2. Only bare C atoms and chains become graphite, so any other fragments can jam the face, and delay that by over 100 K. ", "rev-vdW-DF2": 0.0, "r²SCAN+rVV10": 0.0, "optB88-vdW": 0.0, "RPBE": 0.0}, {"member": "NiSi₂(111)", "note": "Any metal from the precursor by itself grows at this compound face's rates, though it would soon cover the face, so such growth may be false. The precursor's carbon has no sink in the model's main runs, so any that stays shuts the face, and limits the growth by assumption. A lack of deposition by the precursor alone, or a window's upper end, is therefore no sign that it's stable. In the other limit, if its carbon can also become graphite with no barrier, which may be too easy, the precursor alone first goes on depositing at 400 °C in rev-vdW-DF2. Only bare C atoms and chains become graphite, so any other fragments can jam the face, and delay that by over 100 K. Near or below the simulated amounts of Cl*, DFT's layers rebuild the face or react, so their saturation is unsure, and a real face may go on reacting.", "rev-vdW-DF2": 0.0, "r²SCAN+rVV10": 0.0, "optB88-vdW": 0.0, "RPBE": 0.0}, {"member": "δ-Ni₂Si(100)", "note": "With shared crowding, 25 K. The precursor's own deposition leaves 0 K of rev-vdW-DF2's window if its carbon can also become graphite with no barrier. At 325 °C rev-vdW-DF2 favours solid C after Ni(iPr-dad)2, by 1.23 eV an atom; and C after SiHCl3, by 0.87 eV an atom. The model keeps such atoms on top, for another dose to remove, so a real film may be less pure, or that solid. Any metal from the precursor by itself grows at this compound face's rates, though it would soon cover the face, so such growth may be false. At 250 to 275 °C in optB88-vdW the deposit rises in step with the precursor's dose, though the precursor alone deposits almost nothing. That run has only the shared steps, and may crowd the precursor's own O, N or Si differently, so either result may be false. The precursor's carbon has no sink in the model's main runs, so any that stays shuts the face, and limits the growth by assumption. A lack of deposition by the precursor alone, or a window's upper end, is therefore no sign that it's stable. In the other limit, if its carbon can also become graphite with no barrier, which may be too easy, the precursor alone first goes on depositing at 225 °C in rev-vdW-DF2. Only bare C atoms and chains become graphite, so any other fragments can jam the face, and delay that by over 100 K. Growth counts as self-limited at 325 to 650 °C in r²SCAN+rVV10, though it's unlimited at a lower temperature. Only thresholds tell the two apart, so it may still rise in step with the dose. Up to 400 °C the film is etched as NiCl2 in only some functionals (300 to 400 °C in RPBE), so that may be their error. At 300 °C that gas's vapour pressure is about 1e-2 Pa in rev-vdW-DF2, 1e-7 Pa in r²SCAN+rVV10, 1e-4 Pa in optB88-vdW and 1e8 Pa in RPBE.", "rev-vdW-DF2": 175.0, "r²SCAN+rVV10": 25.0, "optB88-vdW": 50.0, "RPBE": 0.0}], "agreement": {"margin": 25.0, "all methods but RPBE": {"on_each_member's_sign": {"agree": 0, "disagree": 0, "too_close_to_tell": 4}, "on_each_pair's_order": {"agree": 0, "disagree": 0, "too_close_to_tell": 6}}, "all methods": {"on_each_member's_sign": {"agree": 0, "disagree": 0, "too_close_to_tell": 4}, "on_each_pair's_order": {"agree": 0, "disagree": 0, "too_close_to_tell": 6}}, "r²SCAN+rVV10 against rev-vdW-DF2": {"on_each_member's_sign": {"agree": 0, "disagree": 0, "too_close_to_tell": 4}, "on_each_pair's_order": {"agree": 0, "disagree": 0, "too_close_to_tell": 6}, "mean_difference": -37.5, "mean_absolute_difference_as_percent_of_the_mean_size": 85.7, "mean_absolute_difference_in_changes_between_members_as_percent_of_their_mean_size": 85.7}, "optB88-vdW against rev-vdW-DF2": {"on_each_member's_sign": {"agree": 1, "disagree": 0, "too_close_to_tell": 3}, "on_each_pair's_order": {"agree": 3, "disagree": 0, "too_close_to_tell": 3}, "mean_difference": -31.2, "mean_absolute_difference_as_percent_of_the_mean_size": 71.4, "mean_absolute_difference_in_changes_between_members_as_percent_of_their_mean_size": 71.4}, "RPBE against rev-vdW-DF2": {"on_each_member's_sign": {"agree": 0, "disagree": 0, "too_close_to_tell": 4}, "on_each_pair's_order": {"agree": 0, "disagree": 0, "too_close_to_tell": 6}, "mean_difference": -43.8, "mean_absolute_difference_as_percent_of_the_mean_size": 100.0, "mean_absolute_difference_in_changes_between_members_as_percent_of_their_mean_size": 100.0}}}]}